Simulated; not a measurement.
{"reaction": "PtCl2(CO)2 + SiH2Cl2 → PtH(SiHCl2)Cl2(CO)2", "what": "Oxidative addition in the gas: the metal inserts into the Si–H bond of SiH2Cl2.", "about": "One reaction of two uncharged molecules in the gas. The first is a precursor for atomic layer or chemical vapour deposition, a fragment of one or the product of its earlier exchanges, and the other a co-reactant, etchant, by-product or radical that it may meet. Such reactions run where doses overlap, and are only analogues of those on a surface. The reaction was listed by rule, so the same pair may react faster in another way, and its molecules may never have been made. Each is taken as a monomer, though some, such as BH3 and many of Al's, dimerise. Formulas show which atoms are joined, and no multiple bonds.", "method": {"program": "PySCF 2.15.1, in Gaussian basis sets with density fitting. Elements beyond Kr have scalar-relativistic core potentials, and lighter ones no relativity.", "search": "The learned potential OrbMol-v2 searched each molecule's shapes, conformers and spins. It sought the path from random guesses with the bonds half made, and by drawing the free molecules together, and followed each saddle down on both sides. Isomers of one complex are taken to interconvert freely.", "structures": "The lowest few forms of each molecule and the lowest path's saddles were relaxed in ωB97X-D3(BJ), in def2-TZVP with def2-SVP on C and H. So were that path's intermediates, and the reactants' complex and the deepest one where the potential binds them by over 34 kJ/mol, in one whole spin. That functional also gave the harmonic vibrations (by finite differences), the dipoles, the Mayer bond orders and the Hirshfeld charges, whose free atoms are spherical, spin-restricted Hartree–Fock ones.", "energies": "Single points on those structures in def2-TZVPD, with no counterpoise correction. ωB97M-V is the main method, and each molecule has the spin that is lowest in it. Open shells are unrestricted, and so is a singlet saddle, pair's complex or molecule with a partly filled d shell, where ωB97X-D3(BJ) finds that lower. Those states were tested for stability only in that functional, from which the others start. The d⁰ molecules of Cr, Ru and Os were tested too, unless a doubt says otherwise, but are taken as open shells only where all four functionals prefer that by 8 kJ/mol or more, since exact exchange favours it. Other singlet molecules are restricted and untested. r²SCAN has no exact exchange, and usually puts barriers too low. Spin–orbit coupling is left out, but for the levels of free O, OH and halogen atoms, which are from separate first-order PBE0 runs in our DFT code.", "CCSD(T)": "On restricted Hartree–Fock orbitals with a frozen core, in def2-TZVPP, plus MP2's change on going to def2-QZVPP. It isn't extrapolated to a complete basis. Transition metals' outer s and p shells, and the d shells of Ga to Br and In to I, are correlated in these valence bases with no counterpoise correction, which overbinds their saddles and complexes (by up to 26 kJ/mol, or 39%, in a few tests in MP2).", "thermal_terms": "Ideal gases at 1 bar, of rigid rotors with unscaled harmonic vibrations, each in one conformer. The entropy of modes under about 100 cm⁻¹ is damped by Grimme's formula. All the methods share these terms.", "rates": "Transition-state theory from the free reactants over each saddle, with Eckart's tunnelling. That is in series with their meeting, as hard spheres 5 Å across, and with the products' parting, by detailed balance with such a meeting (or for a single product, with its falling apart at kT/h). They're forward rates, in the limit of high pressure, with any complex in a steady state. An error of 10 kJ/mol changes one eightfold at 300 °C. The shared entropies' error can be tenfold too, and isn't in the spread."}, "known_errors": ["Against measurements on small molecules, ωB97M-V missed three of our five marks. Its reaction enthalpies are off by 7 kJ/mol on average (8%) in 27 cases with no transition metal, which passed, and by 20 (24%) in 14 with one, which missed. Its 16 rates of abstraction are off threefold on average, which passed. Its 12 other rates are off twentyfold, and their changes between like cases by 106%, which missed. The worst are its only two of transition metals: Ti(NMe2)4 with NH3 is ten million times too slow, for no known reason, and Fe(CO)4 with H2, which changes spin, 20,000 times too fast. Its 20 activation energies are off by 7 kJ/mol (42%), which missed. In that order CCSD(T), which lacks that Ti case, is off by 6%, 16%, elevenfold, eightfold and 21%. Four more cases have no calculated rate. Nearly all the rates are of silanes and germanes, and none is of Mo, W, Ru, Rh or Ir, nor of an exchange between centres, a silylation, an addition to an oxo or a transfer of O.", "In 47 random cases with a rate, most of them small, a separate search from other random starts gave one over ten times higher in 1 (2%), by 300,000 times, and over ten times lower in 2.", "DFT refines only the potential's lowest saddle for a stage, unless that fails. "], "molecules": {"PtCl2(CO)2": {"spin": "singlet", "charges_e": ["Pt +0.33"], "dipole_D": 5.68, "symmetry_number": 2}, "SiH2Cl2": {"spin": "singlet", "reacting_bonds": ["Si–H 1.47 Å, order 0.94"], "charges_e": ["Si +0.35"], "dipole_D": 1.23, "symmetry_number": 2}, "PtH(SiHCl2)Cl2(CO)2": {"spin": "singlet", "reacting_bonds": ["Pt–Si 2.33 Å, order 0.77", "Pt–H 1.56 Å, order 0.79"], "charges_e": ["Pt +0.34"], "dipole_D": 4.93, "symmetry_number": 1}}, "the_parted_bond_in_the_product": "Si–H 2.80 Å, order 0.04", "reaction_enthalpy_at_298_K_kJ_mol": {"ωB97M-V": 11.3, "PW6B95-D3(BJ)": 27.2, "PBE0-D3(BJ)": 21.8, "r²SCAN-D4": 25.3, "CCSD(T)": 11.8, "range": "15.9 kJ/mol, 82% of their mean size", "signs": "agree"}, "of_which_zero_point_kJ_mol": 1.9, "reaction_entropy_at_298_K_J_mol_K": -157.9, "ωB97M-V_reaction_free_energy_at_1_bar_kJ_mol": {"100 °C": 71.2, "200 °C": 88.3, "300 °C": 105.3, "400 °C": 122.3}, "paths": [{"whole_spin": "singlet", "tries": 192, "path": "The lowest found. A lower one may exist.", "stages": [{"saddle_between": "the reactants' complex and the product, by descents in DFT", "imaginary_mode_cm-1": "167i", "enthalpy_over_the_free_reactants_at_298_K_kJ_mol": {"ωB97M-V": 87.3, "PW6B95-D3(BJ)": 97.7, "PBE0-D3(BJ)": 93.7, "r²SCAN-D4": 103.2, "CCSD(T)": 94.8, "range": "15.9 kJ/mol, 17% of their mean size", "signs": "agree"}, "of_which_zero_point_kJ_mol": -1.8, "entropy_at_298_K_J_mol_K": -158.1, "parting": ["Si–H 1.61 Å, order 0.70"], "forming": ["Pt–Si 2.62 Å, order 0.30", "Pt–H 1.77 Å, order 0.24"], "charge_on_the_first_reactants_atoms_e": 0.02, "structure_Å": "Pt 0.00 0.00 0.00; C 0.53 0.07 -2.07; O 0.78 0.15 -3.16; C -1.14 1.15 1.00; O -1.81 1.83 1.61; Cl -1.78 -1.43 -0.44; Cl 1.78 1.38 0.51; Cl 2.29 -1.59 2.68; Si 0.65 -2.00 1.56; H 1.08 -1.40 0.14; H -0.55 -1.81 2.38; Cl 0.68 -3.94 0.94"}]}], "rates": {"°C": [100, 200, 300, 400], "log10_rate_constant_cm3_per_molecule_and_s": {"ωB97M-V": [-27.0, -24.4, -22.7, -21.5], "PW6B95-D3(BJ)": [-28.5, -25.6, -23.7, -22.3], "PBE0-D3(BJ)": [-28.0, -25.2, -23.3, -22.0], "r²SCAN-D4": [-29.3, -26.2, -24.2, -22.7], "CCSD(T)": [-28.1, -25.3, -23.4, -22.1], "range": [2.3, 1.8, 1.5, 1.2]}, "ωB97M-V_log10_chance_per_collision": [-17.5, -14.9, -13.2, -12.0], "ωB97M-V_limited_at_300_°C_by": "a saddle", "ωB97M-V_tunnelling_factor_at_the_highest_saddle": [1.0, 1.0, 1.0, 1.0]}, "doubts": ["A single product has to lose its energy in collisions, so at a reactor's low pressure the rate can be far lower, or the product may fall apart in another way."], "run_times": ["search over shapes, conformers and spins, with the learned potential OrbMol-v2, 3 runs (5 to 12 atoms): 13 to 44 s each on 4 vCPUs (AMD EPYC, Intel Xeon).", "ωB97X-D3(BJ) relaxations and vibrations, and single points in four functionals, in PySCF, 3 runs (7 to 12 atoms): 1,684 to 2,332 s each on 16 vCPUs (AMD EPYC).", "ωB97X-D3(BJ) relaxations and vibrations, and single points in four functionals, in PySCF (5 atoms): 66 s on 4 vCPUs (AMD EPYC).", "search for a reaction's path, with the learned potential OrbMol-v2, 2 runs (12 atoms): 258 to 535 s each on 16 vCPUs (AMD EPYC, Intel Xeon).", "ωB97X-D3(BJ) saddle search and vibrations, and single points in four functionals, in PySCF (12 atoms): 2,429 s on 16 vCPUs (AMD EPYC).", "CCSD(T) in a triple-zeta basis, and MP2 in that and a quadruple-zeta one, in PySCF, 2 runs (12 atoms): 5,073 to 5,540 s each on 32 vCPUs (AMD EPYC).", "CCSD(T) in a triple-zeta basis, and MP2 in that and a quadruple-zeta one, in PySCF (7 atoms): 822 s on 16 vCPUs (AMD EPYC).", "CCSD(T) in a triple-zeta basis, and MP2 in that and a quadruple-zeta one, in PySCF (5 atoms): 63 s on 4 vCPUs (AMD EPYC)."]}